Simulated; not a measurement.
{"reaction": "Al(CH3)2Cl + SiH2Cl2 → Al(CH3)Cl2 + SiH2ClCH3", "what": "Exchange of ligands in the gas: CH3 on Al changes places with Cl on the Si of SiH2Cl2.", "about": "One reaction of two uncharged molecules in the gas. The first is a precursor for atomic layer or chemical vapour deposition, a fragment of one or the product of its earlier exchanges, and the other a co-reactant, etchant, by-product or radical that it may meet. Such reactions run where doses overlap, and are only analogues of those on a surface. The reaction was listed by rule, so the same pair may react faster in another way, and its molecules may never have been made. Each is taken as a monomer, though some, such as BH3 and many of Al's, dimerise. Formulas show which atoms are joined, and no multiple bonds.", "method": {"program": "PySCF 2.15.1, in Gaussian basis sets with density fitting. Elements beyond Kr have scalar-relativistic core potentials, and lighter ones no relativity.", "search": "The learned potential OrbMol-v2 searched each molecule's shapes, conformers and spins. It sought the path from random guesses with the bonds half made, and by drawing the free molecules together, and followed each saddle down on both sides. Isomers of one complex are taken to interconvert freely.", "structures": "The lowest few forms of each molecule and the lowest path's saddles were relaxed in ωB97X-D3(BJ), in def2-TZVP with def2-SVP on C and H. So were that path's intermediates, and the reactants' complex and the deepest one where the potential binds them by over 34 kJ/mol, in one whole spin. That functional also gave the harmonic vibrations (by finite differences), the dipoles, the Mayer bond orders and the Hirshfeld charges, whose free atoms are spherical, spin-restricted Hartree–Fock ones.", "energies": "Single points on those structures in def2-TZVPD, with no counterpoise correction. ωB97M-V is the main method, and each molecule has the spin that is lowest in it. Open shells are unrestricted, and so is a singlet saddle, pair's complex or molecule with a partly filled d shell, where ωB97X-D3(BJ) finds that lower. Those states were tested for stability only in that functional, from which the others start. The d⁰ molecules of Cr, Ru and Os were tested too, unless a doubt says otherwise, but are taken as open shells only where all four functionals prefer that by 8 kJ/mol or more, since exact exchange favours it. Other singlet molecules are restricted and untested. r²SCAN has no exact exchange, and usually puts barriers too low. Spin–orbit coupling is left out, but for the levels of free O, OH and halogen atoms, which are from separate first-order PBE0 runs in our DFT code.", "CCSD(T)": "On restricted Hartree–Fock orbitals with a frozen core, in def2-TZVPP, plus MP2's change on going to def2-QZVPP. It isn't extrapolated to a complete basis. Transition metals' outer s and p shells, and the d shells of Ga to Br and In to I, are correlated in these valence bases with no counterpoise correction, which overbinds their saddles and complexes (by up to 26 kJ/mol, or 39%, in a few tests in MP2).", "thermal_terms": "Ideal gases at 1 bar, of rigid rotors with unscaled harmonic vibrations, each in one conformer. The entropy of modes under about 100 cm⁻¹ is damped by Grimme's formula. All the methods share these terms.", "rates": "Transition-state theory from the free reactants over each saddle, with Eckart's tunnelling. That is in series with their meeting, as hard spheres 5 Å across, and with the products' parting, by detailed balance with such a meeting (or for a single product, with its falling apart at kT/h). They're forward rates, in the limit of high pressure, with any complex in a steady state. An error of 10 kJ/mol changes one eightfold at 300 °C. The shared entropies' error can be tenfold too, and isn't in the spread."}, "known_errors": ["Against measurements on small molecules, ωB97M-V missed three of our five marks. Its reaction enthalpies are off by 7 kJ/mol on average (8%) in 27 cases with no transition metal, which passed, and by 20 (24%) in 14 with one, which missed. Its 16 rates of abstraction are off threefold on average, which passed. Its 12 other rates are off twentyfold, and their changes between like cases by 106%, which missed. The worst are its only two of transition metals: Ti(NMe2)4 with NH3 is ten million times too slow, for no known reason, and Fe(CO)4 with H2, which changes spin, 20,000 times too fast. Its 20 activation energies are off by 7 kJ/mol (42%), which missed. In that order CCSD(T), which lacks that Ti case, is off by 6%, 16%, elevenfold, eightfold and 21%. Four more cases have no calculated rate. Nearly all the rates are of silanes and germanes, and none is of Mo, W, Ru, Rh or Ir, nor of an exchange between centres, a silylation, an addition to an oxo or a transfer of O.", "In 47 random cases with a rate, most of them small, a separate search from other random starts gave one over ten times higher in 1 (2%), by 300,000 times, and over ten times lower in 2.", "DFT refines only the potential's lowest saddle for a stage, unless that fails. "], "molecules": {"Al(CH3)2Cl": {"spin": "singlet", "reacting_bonds": ["Al–C 1.94 Å, order 1.10"], "charges_e": ["Al +0.58"], "dipole_D": 2.18, "symmetry_number": 2}, "SiH2Cl2": {"spin": "singlet", "reacting_bonds": ["Si–Cl 2.04 Å, order 1.18"], "charges_e": ["Si +0.35"], "dipole_D": 1.23, "symmetry_number": 2}, "Al(CH3)Cl2": {"spin": "singlet", "reacting_bonds": ["Al–Cl 2.09 Å, order 1.21"], "charges_e": ["Al +0.56"], "dipole_D": 2.13, "symmetry_number": 2}, "SiH2ClCH3": {"spin": "singlet", "reacting_bonds": ["Si–C 1.86 Å, order 1.13"], "charges_e": ["Si +0.35"], "dipole_D": 1.95, "symmetry_number": 1}}, "reaction_enthalpy_at_298_K_kJ_mol": {"ωB97M-V": -68.7, "PW6B95-D3(BJ)": -68.9, "PBE0-D3(BJ)": -69.2, "r²SCAN-D4": -70.7, "CCSD(T)": -71.3, "range": "2.6 kJ/mol, 4% of their mean size", "signs": "agree"}, "of_which_zero_point_kJ_mol": 3.3, "reaction_entropy_at_298_K_J_mol_K": -2.2, "ωB97M-V_reaction_free_energy_at_1_bar_kJ_mol": {"100 °C": -68.2, "200 °C": -68.3, "300 °C": -68.5, "400 °C": -68.8}, "paths": [{"whole_spin": "singlet", "tries": 128, "path": "The lowest found. A lower one may exist.", "stages": [{"saddle_between": "the reactants' complex and the products' complex, by descents on the potential, whose saddle is like this one", "imaginary_mode_cm-1": "190i", "enthalpy_over_the_free_reactants_at_298_K_kJ_mol": {"ωB97M-V": 70.8, "PW6B95-D3(BJ)": 61.8, "PBE0-D3(BJ)": 60.7, "r²SCAN-D4": 63.3, "CCSD(T)": 80.5, "range": "19.8 kJ/mol, 29% of their mean size", "signs": "agree"}, "of_which_zero_point_kJ_mol": 7.2, "entropy_at_298_K_J_mol_K": -191.2, "parting": ["Al–C 2.07 Å, order 0.60", "Si–Cl 2.37 Å, order 0.60"], "forming": ["Al–Cl 2.22 Å, order 0.73", "Si–C 2.20 Å, order 0.61"], "other_bonds_between_the_two": ["Al–Si 2.80 Å, order 0.16"], "charge_on_the_first_reactants_atoms_e": 0.05, "structure_Å": "Al 0.00 0.00 0.00; C 1.86 0.30 0.86; H 2.68 0.16 1.57; H 1.31 1.15 1.32; H 2.32 0.65 -0.08; C -0.34 1.39 -1.29; H -1.28 1.20 -1.82; H 0.47 1.47 -2.04; H -0.43 2.38 -0.80; Cl -1.38 -0.46 1.53; Cl 1.04 -3.83 1.53; Si 1.68 -1.85 1.26; H 3.08 -2.01 0.82; H 1.42 -1.44 2.65; Cl 0.62 -1.95 -0.85"}], "lowest_complexes_found": [{"what": "the products' complex", "enthalpy_over_the_free_reactants_at_298_K_kJ_mol": {"ωB97M-V": -117.9, "PW6B95-D3(BJ)": -119.8, "PBE0-D3(BJ)": -119.5, "r²SCAN-D4": -118.1, "range": "1.9 kJ/mol, 2% of their mean size", "signs": "agree"}, "entropy_at_298_K_J_mol_K": -166.9, "parting": ["Al–C 3.86 Å, order 0.00", "Si–Cl 4.29 Å, order 0.00"], "forming": ["Al–Cl 2.12 Å, order 1.12", "Si–C 1.84 Å, order 1.17"], "other_bonds_between_the_two": ["Al–Cl 2.45 Å, order 0.42"], "charge_on_the_first_reactants_atoms_e": -0.02}, {"what": "the reactants' complex", "enthalpy_over_the_free_reactants_at_298_K_kJ_mol": {"ωB97M-V": -32.6, "PW6B95-D3(BJ)": -33.8, "PBE0-D3(BJ)": -33.4, "r²SCAN-D4": -30.6, "range": "3.2 kJ/mol, 10% of their mean size", "signs": "agree"}, "entropy_at_298_K_J_mol_K": -158.0, "parting": ["Al–C 1.94 Å, order 1.10", "Si–Cl 2.10 Å, order 0.97"], "forming": ["Al–Cl 2.55 Å, order 0.32", "Si–C 4.14 Å, order 0.00"], "charge_on_the_first_reactants_atoms_e": -0.17}]}], "rates": {"°C": [100, 200, 300, 400], "log10_rate_constant_cm3_per_molecule_and_s": {"ωB97M-V": [-26.3, -24.0, -22.4, -21.3], "PW6B95-D3(BJ)": [-25.0, -23.0, -21.6, -20.6], "PBE0-D3(BJ)": [-24.9, -22.9, -21.5, -20.5], "r²SCAN-D4": [-25.2, -23.2, -21.8, -20.7], "CCSD(T)": [-27.6, -25.1, -23.3, -22.1], "range": [2.7, 2.2, 1.8, 1.6]}, "ωB97M-V_log10_chance_per_collision": [-16.8, -14.5, -13.0, -12.0], "ωB97M-V_limited_at_300_°C_by": "a saddle", "ωB97M-V_tunnelling_factor_at_the_highest_saddle": [1.0, 1.0, 1.0, 1.0]}, "run_times": ["search over shapes, conformers and spins, with the learned potential OrbMol-v2, 4 runs (5 to 10 atoms): 13 to 28 s each on 4 vCPUs (AMD EPYC, Intel Xeon).", "ωB97X-D3(BJ) relaxations and vibrations, and single points in four functionals, in PySCF, 4 runs (5 to 10 atoms): 65 to 141 s each on 4 vCPUs (AMD EPYC).", "search for a reaction's path, with the learned potential OrbMol-v2, 2 runs (15 atoms): 211 to 372 s each on 16 vCPUs (AMD EPYC, Intel Xeon).", "ωB97X-D3(BJ) saddle search and vibrations, and single points in four functionals, in PySCF (15 atoms): 715 s on 8 vCPUs (AMD EPYC).", "ωB97X-D3(BJ) relaxation of a complex, its vibrations, and single points in four functionals, in PySCF, 2 runs (15 atoms): 872 to 1,324 s each on 8 vCPUs (AMD EPYC).", "CCSD(T) in a triple-zeta basis, and MP2 in that and a quadruple-zeta one, in PySCF (15 atoms): 1,531 s on 16 vCPUs (AMD EPYC).", "CCSD(T) in a triple-zeta basis, and MP2 in that and a quadruple-zeta one, in PySCF, 2 runs (7 to 10 atoms): 114 to 167 s each on 8 vCPUs (AMD EPYC).", "CCSD(T) in a triple-zeta basis, and MP2 in that and a quadruple-zeta one, in PySCF, 2 runs (5 to 8 atoms): 63 to 145 s each on 4 vCPUs (AMD EPYC)."]}